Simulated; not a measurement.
{"formula": "LaZnAlGe2", "space_group": "P3m1", "property": "plasma frequency and Fermi velocity", "method": {"name": "r²SCAN", "program": "The DFT code and BoltzTraP2 26.3.1", "known_error": "In our tests on 28 metals, its plasma frequencies missed the measured ones by 13% in the median and were mostly too high, most of all in the magnets Fe and FeSn, at 1.7 and 2.6 times the measured."}, "notes": ["BoltzTraP2 interpolated the bands from 1600 irreducible k-points. The sums over the Fermi surface are at 300 K, without spin–orbit coupling. The plasma frequency is Drude's, unscreened. All electrons are taken to have one mean free path λ, which isn't calculated. Correlations that make electrons heavier are left out."], "values": {"plasma_frequency_eV": 1.61, "rms_fermi_velocity_1e5_m_per_s": 4.75, "resistivity_times_mean_free_path_1e-16_ohm_m2": 95.2, "lowest_plasma_frequency_eV": 1.59, "highest_plasma_frequency_eV": 1.65, "resistivity_times_mean_free_path_along_best_axis_1e-16_ohm_m2": 90.6, "resistivity_times_mean_free_path_along_worst_axis_1e-16_ohm_m2": 97.7}, "structure": {"cell": {"a": 4.25, "c": 7.118}, "sites": [["La", "1a", 0, 0, 0], ["Zn", "1b", "1/3", "2/3", 0.3482], ["Al", "1c", "2/3", "1/3", 0.6163], ["Ge", "1b", "1/3", "2/3", 0.7298], ["Ge", "1c", "2/3", "1/3", 0.2593]], "relaxed_in": "r²SCAN", "starting_structure": "a guess, made by putting other elements into another crystal's structure, and relaxing or resizing it with learned potentials"}, "ground_state": {"method": "r²SCAN", "program": "dft", "energy_above_hull_meV_per_atom": 0, "magnetic_order": "none"}, "notes_on_the_results": {"notes": ["The plasma frequency is 1.59 eV in the ab plane and 1.65 along c, with a root mean square of 1.61. On their own k-mesh, these sums have 0.098 states per eV and atom at the Fermi level.", "The resistivity times λ is 97.7 × 10⁻¹⁶ Ω m² in the ab plane and 90.6 along c, with a harmonic mean of 95.2."]}, "run_times": {"this_property": ["r²SCAN single point with band energies, 5 runs (5 atoms, 450 k-points): from 15 s (bands at 94 k-points) to 31 s (bands at 320 k-points) on 4 vCPUs (AMD EPYC), summing to 2.1 min.", "r²SCAN single point with band energies, 2 runs (5 atoms, 450 k-points): 12 s (bands at 604 k-points) and 21 s (bands at 1,600 k-points) on 16 vCPUs (AMD EPYC).", "BoltzTraP2, band interpolation and Boltzmann transport, 4 runs (5 atoms, 4 bands): from 4 s (94 irreducible k-points) to 14 s (1,600 irreducible k-points) on 4 vCPUs (AMD EPYC), summing to 28 s.", "Together these used 19 vCPU-minutes."]}}